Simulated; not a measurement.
{"formula": "LaY15O24", "space_group": "C2", "property": "dielectric response", "method": {"name": "r²SCAN perturbation theory, at 0 K", "program": "dft", "known_error": "In our tests against measurements, in r²SCAN, electronic permittivities of main-group and closed-shell compounds were typically 4% too high (65 crystals), and static ones under 20 were 4% off (85, mostly measured at room temperature)."}, "notes": ["The indices and the reflectance, at normal incidence, hold well below the gap and above the vibrations, and the polarisability is by Clausius and Mossotti's relation. A single permittivity is a mean over directions, and the single index and the reflectance follow from the mean electronic permittivity. The principal indices are listed lowest first, and the birefringence is their spread.", "Tensors have x along a and y in the plane of a and b, and a Born tensor is that of the atom at its site's listed position, with a row for each direction of the field. An element's sites are numbered in the structure's order.", "The listed frequencies are harmonic, at Γ and transverse, with each degenerate set given once. Stability away from Γ wasn't calculated.", "The static permittivity is for a cell that keeps its shape, so it leaves out any part from a piezoelectric strain.", "The remaining notes are on the crystal's structure and ground state.", "The gap in r²SCAN is typically 20 to 30% too narrow, by our tests."], "values": {"static_permittivity": 13.1, "electronic_permittivity": 3.77, "ionic_permittivity": 9.33, "refractive_index": 1.94, "principal_refractive_indices": [1.941, 1.943, 1.943], "birefringence": 0.003, "reflectance_below_the_gap": 0.103, "electronic_polarisability_Å3_per_formula_unit": 69.4, "static_permittivity_tensor": [[13.0, 0, 0], [0, 13.1, 0], [0, 0, 13.1]], "electronic_permittivity_tensor": [[3.77, 0, 0], [0, 3.78, 0], [0, 0, 3.77]], "born_charges_e": [{"site": "La", "mean": 3.96, "tensor": [[3.57, 0, 0.19], [0, 3.88, 0], [0.14, 0, 4.43]]}, {"site": "Y1", "mean": 3.61, "tensor": [[4.04, 0, 0.15], [0, 3.44, 0], [0.19, 0, 3.36]]}, {"site": "Y2", "mean": 3.62, "tensor": [[4.07, 0, 0.14], [0, 3.49, 0], [0.17, 0, 3.29]]}, {"site": "Y3", "mean": 3.61, "tensor": [[3.33, 0, 0.19], [0, 3.46, 0], [0.16, 0, 4.04]]}, {"site": "Y4", "mean": 3.62, "tensor": [[3.68, -0.26, -0.18], [-0.2, 3.53, 0.23], [-0.21, 0.23, 3.66]]}, {"site": "Y5", "mean": 3.62, "tensor": [[3.64, 0.28, -0.18], [0.24, 3.54, -0.25], [-0.18, -0.27, 3.68]]}, {"site": "Y6", "mean": 3.78, "tensor": [[4.24, -0.01, 0.01], [0.08, 3.78, -0.64], [-0.02, -0.61, 3.32]]}, {"site": "Y7", "mean": 3.63, "tensor": [[3.52, -0.23, 0.02], [-0.26, 3.84, -0.28], [0.03, -0.26, 3.53]]}, {"site": "Y8", "mean": 3.62, "tensor": [[3.5, 0.3, 0], [0.28, 3.9, 0.26], [0.01, 0.22, 3.46]]}, {"site": "Y9", "mean": 3.76, "tensor": [[3.29, -0.62, -0.04], [-0.6, 3.76, -0.02], [0, -0.06, 4.22]]}, {"site": "O1", "mean": -2.44, "tensor": [[-2.29, -0.03, 0.02], [0, -2.68, -0.24], [0.05, -0.35, -2.35]]}, {"site": "O2", "mean": -2.44, "tensor": [[-2.36, 0.32, 0.04], [0.23, -2.68, -0.02], [0.01, 0.02, -2.26]]}, {"site": "O3", "mean": -2.44, "tensor": [[-2.34, -0.33, 0.05], [-0.24, -2.68, 0.02], [0.01, -0.02, -2.29]]}, {"site": "O4", "mean": -2.52, "tensor": [[-2.35, 0.02, 0.01], [-0.01, -2.8, 0.38], [0.05, 0.41, -2.42]]}, {"site": "O5", "mean": -2.45, "tensor": [[-2.3, -0.06, -0.14], [-0.12, -2.35, -0.19], [-0.23, -0.17, -2.69]]}, {"site": "O6", "mean": -2.43, "tensor": [[-2.27, 0.07, -0.15], [0.14, -2.33, 0.16], [-0.23, 0.16, -2.69]]}, {"site": "O7", "mean": -2.43, "tensor": [[-2.69, -0.17, -0.24], [-0.17, -2.34, -0.15], [-0.15, -0.1, -2.27]]}, {"site": "O8", "mean": -2.46, "tensor": [[-2.65, 0.18, -0.23], [0.18, -2.36, 0.1], [-0.15, 0.03, -2.37]]}, {"site": "O9", "mean": -2.45, "tensor": [[-2.3, -0.1, 0.14], [-0.14, -2.29, 0.23], [0.19, 0.16, -2.76]]}, {"site": "O10", "mean": -2.44, "tensor": [[-2.72, -0.12, 0.18], [-0.22, -2.29, 0.17], [0.13, 0.13, -2.32]]}, {"site": "O11", "mean": -2.43, "tensor": [[-2.31, 0.09, 0.15], [0.13, -2.29, -0.24], [0.19, -0.15, -2.67]]}, {"site": "O12", "mean": -2.5, "tensor": [[-2.8, 0.1, 0.19], [0.17, -2.37, -0.18], [0.16, -0.12, -2.34]]}], "infrared_active_frequencies_cm-1": [102, 107, 117, 118, 118, 120, 127, 128, 130, 132, 134, 134, 151, 152, 153, 153, 161, 165, 166, 168, 171, 177, 177, 178, 180, 188, 189, 191, 192, 194, 220, 223, 226, 229, 230, 232, 232, 236, 236, 238, 239, 241, 283, 284, 288, 290, 290, 294, 301, 304, 307, 307, 311, 311, 313, 314, 314, 318, 318, 320, 322, 323, 323, 337, 337, 339, 341, 342, 345, 346, 348, 349, 352, 355, 356, 366, 367, 370, 373, 375, 379, 385, 387, 390, 392, 400, 403, 407, 414, 425, 427, 428, 429, 441, 442, 448, 452, 454, 459, 468, 474, 475, 508, 522, 523, 529, 550, 552, 552, 557, 562, 566, 578, 582, 584, 588, 588], "permittivity_that_each_adds": [0.01, 0.0, 0.01, 0.01, 0.01, 0.0, 0.0, 0.0, 0.0, 0.0, 0.0, 0.0, 0.02, 0.0, 0.0, 0.01, 0.01, 0.02, 0.01, 0.01, 0.03, 0.03, 0.0, 0.02, 0.0, 0.01, 0.0, 0.0, 0.0, 0.0, 0.03, 0.02, 0.05, 0.01, 0.05, 0.04, 0.01, 0.0, 0.02, 0.0, 0.01, 0.0, 1.21, 0.84, 0.83, 0.01, 0.02, 0.29, 0.16, 0.15, 0.49, 0.23, 0.03, 0.23, 0.0, 0.05, 0.16, 0.22, 0.05, 0.37, 0.12, 0.01, 0.26, 0.06, 0.01, 0.05, 0.02, 0.03, 0.01, 0.01, 0.84, 0.0, 0.41, 0.55, 0.8, 0.01, 0.05, 0.0, 0.0, 0.03, 0.0, 0.0, 0.01, 0.01, 0.02, 0.04, 0.0, 0.01, 0.01, 0.0, 0.0, 0.0, 0.0, 0.01, 0.01, 0.02, 0.0, 0.0, 0.0, 0.0, 0.0, 0.0, 0.0, 0.0, 0.0, 0.0, 0.03, 0.03, 0.03, 0.0, 0.0, 0.0, 0.0, 0.0, 0.0, 0.0, 0.0], "other_optical_frequencies_cm-1": [], "highest_polar_longitudinal_frequency_cm-1": 616}, "structure": {"cell": {"a": 15.03, "b": 10.663, "c": 10.654, "beta": 134.82}, "sites": [["La", "2a", 0, 0.0006, 0], ["Y", "2a", 0, 0.5058, 0], ["Y", "2b", 0, 0.4396, 0.5], ["Y", "2b", 0, 0.9404, 0.5], ["Y", "4c", 0.0324, 0.7202, 0.2847], ["Y", "4c", 0.0342, 0.2244, 0.7833], ["Y", "4c", 0.2473, 0.2197, 0.745], ["Y", "4c", 0.2476, 0.4712, 0.5282], ["Y", "4c", 0.2491, 0.4733, 0.033], ["Y", "4c", 0.2486, 0.7244, 0.7482], ["O", "4c", 0.1087, 0.0923, 0.7068], ["O", "4c", 0.1094, 0.3534, 0.0115], ["O", "4c", 0.1092, 0.5925, 0.5117], ["O", "4c", 0.1159, 0.8459, 0.2209], ["O", "4c", 0.117, 0.3217, 0.4773], ["O", "4c", 0.1201, 0.6255, 0.981], ["O", "4c", 0.1195, 0.8224, 0.7605], ["O", "4c", 0.1243, 0.1264, 0.2712], ["O", "4c", 0.1506, 0.5792, 0.2806], ["O", "4c", 0.151, 0.8633, 0.5222], ["O", "4c", 0.1537, 0.3634, 0.7831], ["O", "4c", 0.158, 0.0887, 0.0239]], "relaxed_in": "r²SCAN", "starting_structure": "a guess, made by putting other elements into another crystal's structure, and relaxing or resizing it with learned potentials"}, "ground_state": {"method": "r²SCAN", "program": "dft", "energy_above_hull_meV_per_atom": 7, "magnetic_order": "none"}, "notes_on_the_results": {"notes": ["Of the 9.33 that the ions add to the mean permittivity, 1.21 comes from the vibration at 283 cm⁻¹ (kinetic energy 81% O and 19% Y), 0.84 from that at 284 cm⁻¹ (83% O and 17% Y) and 0.84 from that at 348 cm⁻¹ (88% O and 11% Y). The polar vibrations' mean frequency, weighted by what each adds and taken over inverse squares, is 306 cm⁻¹. That leaves out those under 165 cm⁻¹, which together add only 0.09.", "The lowest optical vibration's kinetic energy is 51% La and 40% Y, and the highest one's 96% O."]}, "run_times": {"this_property": ["r²SCAN DFPT Γ-point phonons, permittivity and Born charges with their ground state (40 atoms, 24 k-points, further k-points of its own for the field's response): 8.5 min on 16 vCPUs (Intel Xeon)."]}}